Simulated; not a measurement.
{"material": "P6/mmm HfB₂(0001) on P-62m SrP(10-10)", "family": "metals on semiconductors and insulators", "design": {"substrate": "SrP", "film": "HfB2", "fit": 1}, "method": "One abrupt interface between two stoichiometric slabs in vacuum, at 0 K, with the film strained to the substrate. Indices are on the axes of each space group's standard setting. Each crystal was relaxed beforehand in r²SCAN+rVV10 in VASP. The learned potential PET-MAD ranked its faces and endings, and with D3 chose the arrangement, and but for magnetic metals and some other magnets set the film's thinning and inner displacements and each slab's far face, which DFT holds as they are. r²SCAN+rVV10 in our DFT code (PAW, 480 eV, dipole correction) relaxed up to 6 Å on each side of the interface, and the same atoms of each slab alone, for up to three pairs of endings. The values are those of the pair with the highest work of separation less the cost of its two cuts, which is the potential's less what the bare slabs gain in DFT. Band edges are those of the unstrained bulk crystals in HSE06, plus any spin–orbit shift from r²SCAN in VASP, lined up by the atoms' potentials in each slab's middle, and followed to the interface along any field there.", "check_against_measurements": {"summary": "The barriers were compared with published measurements on 249 pairs, whatever face was measured and with a pair's two barriers related by its measured gap, and were 0.45 eV off for electrons and 0.53 for holes (root mean square), with the largest misses on wide gaps. Their differences between two substrates under one metal beat predicting none, though for electrons only narrowly without the gaps of over 5 eV, but those between two metals on one substrate didn't: they were 0.44 eV off against 0.38, though 70% of those measured at 0.2 eV or more had the right sign. The works were compared with those of 62 pairs, mostly from liquid drops on ceramics or glass and then raised by 28% (the median by which the solid metals' calculated surface energies exceed their liquids' measured surface tensions), and were 0.76 J/m² too high on average, most of all on nitrides, SiC and diamond, and their differences were worse than predicting none (1.04 against 0.54 J/m²). The dipole is unchecked. Where two metals' barriers were calculated to differ by 0.65 eV or more, the measured difference was typically a third of that, so a ranking of metals is the calculation's, and may not hold in real contacts. The 25 electron barriers that were calculated at 0.6 eV or less, with 1.5 eV or more for holes, were 0.5 eV too low on average. About a fifth of the library was added after this comparison: most of its magnets, ordered alloys and semimetals, every crystal of over 24 atoms, and those with Pr, Nd or a noble gas. Eleven electron barriers with those metals, seven of them Cr's, were then 0.77 eV off, or 0.43 without Cr on BN, which was 2.2 eV too low. Three more were stopped unfinished.", "properties": {"electron barrier": {"bar": "missed, with an error in a change of substrate of 0.63 eV, against a bar of 0.40 and 1.31 for predicting no change", "least_change_taken_as_resolved": "0.65 eV"}, "hole barrier": {"bar": "missed, with an error in a change of substrate of 0.80 eV, against a bar of 0.40 and 1.71 for predicting no change", "least_change_taken_as_resolved": "0.8 eV"}}, "failed": {"a barrier's change between two metals on one substrate": "an error of 0.44 eV, against a bar of 0.40 and 0.38 for predicting no change", "work of separation": "an error in a change of 1.04 J/m², against a bar of 0.45 and 0.54 for predicting no change"}}, "known_limit": "Against measurements of liquid metals on crystals with a gap, this method's works of separation did worse than predicting no change. They are those of ideal, clean faces, and can be many times the measured ones, above all on diamond, SiC and nitrides.", "warnings": ["Nothing tests how far the two crystals would react in time, or whether this interface could be grown. Other faces, endings or oxygen contents can give very different values."], "caution": "Some of these results are doubtful; see the notes after them.", "substrate": {"formula": "SrP", "space_group": "P-62m", "lattice_lengths_A": [8.055, 8.055, 6.027], "face": "(10-10)", "cells_in_the_ending": 1, "outer_planes_before_relaxing": "SrP₂, Sr at 0.4 Å, Sr₂P₂ at 2.5 Å", "on_the_relaxed_bare_face": "each element's outermost atom lies at a depth of 0.0 Å for Sr and 0.2 Å for P", "hse06_gap_eV": 1.14, "r2scan_rvv10_gap_without_spin_orbit_coupling_eV": 0.73, "spin_orbit_coupling_included": true, "bare_ionisation_energy_eV": 3.23, "bare_electron_affinity_eV": 2.09}, "film": {"formula": "HfB2", "space_group": "P6/mmm", "lattice_lengths_A": [3.133, 3.133, 3.475], "face": "(0001)", "cells_in_the_ending": 1, "outer_planes_before_relaxing": "B₂, Hf at 1.7 Å", "on_the_relaxed_bare_face": "each element's outermost atom lies at a depth of 0.0 Å for B and 1.6 Å for Hf", "note": "The lattice lengths are the unstrained crystal's, and the bare levels the strained film's.", "bare_work_function_eV": 6.24}, "fit": "12 cells of HfB₂(0001) on 2 of SrP(10-10), with [11-20] along [0001], in 97.1 Å² and 240 atoms; the film is strained by −1.0% and −3.8% in the plane and +1.5% along its normal", "values": {"electron_barrier_eV": 0.21, "hole_barrier_eV": 0.93, "work_of_separation_J_per_m2": 2.66, "shortest_distance_across_A": 2.0, "interface_dipole_eV": 3.94}, "standard_errors": {}, "definitions": {"electron_barrier_eV": "The substrate's conduction edge less the Fermi level.", "hole_barrier_eV": "The Fermi level less the substrate's valence edge.", "work_of_separation_J_per_m2": "The energy to part the interface into two relaxed slabs, with the film still strained.", "shortest_distance_across_A": "The shortest distance between an atom of the substrate and one of the film.", "interface_dipole_eV": "How far joining raises the film's levels against the substrate's, from where a common vacuum level puts them."}, "search": ["the learned potential PET-MAD, with D3's dispersion, relaxed 32 placings of 2 pairs of endings, and has a work of separation of 2.34 J/m² for this one", "SrP ends, before relaxing and in one cell of its face, in SrP₂, Sr at 0.4 Å, Sr₂P₂ at 2.5 Å", "HfB₂ ends, before relaxing and in one cell of its face, in B₂, Hf at 1.7 Å"], "other_endings": ["in the same DFT with HfB₂ ending in Hf, B₂ at 1.7 Å, which ranks 0.14 J/m² behind: electron barrier 0.20 eV, hole barrier 0.94 eV, dipole +2.62 eV and work of separation 2.44 J/m², with a bare work function of 4.92 eV for HfB₂ and Hf–P nearest across (its joined cell's furthest atom, of P, moved 0.54 Å; less sure, for states deep in a bare slab's gap)"], "bonding": "shortest distance across 2.00 Å (B–P, the film's atom first); contacts within 1.17 times their covalent radii and 0.7 Å of both atoms' shortest: B–P 8.2 per nm² at 2.00–2.21 Å, B–Sr 17.5 per nm² at 2.61–3.16 Å", "structure": {"cell_A": [[6.027, 0.0, 0.0], [0.0, 16.109, 0.0], [0.0, 0.0, 53.76]], "symbols": "Sr P P Sr Sr Sr P P Sr P P Sr Sr P P Sr Sr Sr P P Sr P P Sr Sr P P Sr Sr Sr P P Sr P P Sr Sr P P Sr Sr Sr P P Sr P P Sr Sr P P Sr Sr Sr P P Sr P P Sr Sr P P Sr Sr Sr P P Sr P P Sr Sr P P Sr Sr Sr P P Sr P P Sr Sr P P Sr Sr Sr P P Sr P P Sr Hf B B Hf B B Hf B B Hf B B Hf B B Hf B B Hf B B Hf B B Hf B B Hf B B Hf B B Hf B B Hf B B Hf B B Hf B B Hf B B Hf B B Hf B B Hf B B Hf B B Hf B B Hf B B Hf B B Hf B B Hf B B Hf B B Hf B B Hf B B Hf B B Hf B B Hf B B Hf B B Hf B B Hf B B Hf B B Hf B B Hf B B Hf B B Hf B B Hf B B Hf B B Hf B B Hf B B Hf B B Hf B B Hf B B Hf B B Hf B B", "substrate_atoms": 96, "positions_from_the_learned_potential_A": [[3.01, 5.83, 6.86], [4.91, 8.03, 7.06], [1.12, 8.03, 7.06], [0.0, 2.64, 7.15], [6.02, 6.46, 9.33], [3.01, 1.12, 9.26], [4.15, 4.02, 9.18], [1.88, 4.03, 9.18], [0.0, 2.8, 11.4], [4.87, 0.0, 11.6], [1.15, 0.0, 11.6], [3.01, 5.48, 11.79], [3.01, 1.45, 13.73], [4.87, 4.03, 13.92], [1.15, 4.03, 13.92], [0.0, 6.83, 14.12], [0.0, 2.45, 16.25], [3.01, 5.15, 16.25], [4.14, 8.05, 16.25], [1.89, 8.05, 16.25], [0.0, 6.83, 18.37], [4.87, 4.03, 18.57], [1.15, 4.03, 18.57], [3.01, 1.45, 18.76], [3.01, 5.48, 20.71], [4.87, 8.05, 20.9], [1.15, 8.05, 20.9], [0.0, 2.8, 21.1], [0.0, 6.48, 23.23], [3.01, 1.12, 23.23], [4.14, 4.03, 23.23], [1.89, 4.03, 23.23], [0.0, 2.8, 25.35], [4.87, 0.0, 25.55], [1.15, 0.0, 25.55], [3.01, 5.48, 25.74], [3.01, 1.45, 27.69], [4.87, 4.03, 27.88], [1.15, 4.03, 27.88], [0.01, 6.8, 28.01], [0.03, 2.46, 30.16], [3.05, 5.2, 30.2], [4.17, 16.1, 30.11], [1.87, 16.09, 30.08], [5.93, 6.89, 32.38], [5.4, 3.97, 32.77], [1.6, 4.14, 32.7], [2.92, 1.43, 32.46], [3.01, 13.89, 6.86], [4.91, 16.09, 7.06], [1.12, 16.08, 7.06], [0.0, 10.7, 7.15], [6.02, 14.52, 9.33], [3.01, 9.17, 9.26], [4.15, 12.08, 9.18], [1.88, 12.08, 9.18], [0.0, 10.86, 11.4], [4.87, 8.05, 11.6], [1.15, 8.05, 11.6], [3.01, 13.53, 11.79], [3.01, 9.51, 13.73], [4.87, 12.08, 13.92], [1.15, 12.08, 13.92], [0.0, 14.88, 14.12], [0.0, 10.51, 16.25], [3.01, 13.21, 16.25], [4.14, 16.11, 16.25], [1.89, 16.11, 16.25], [0.0, 14.88, 18.37], [4.87, 12.08, 18.57], [1.15, 12.08, 18.57], [3.01, 9.51, 18.76], [3.01, 13.53, 20.71], [4.87, 16.11, 20.9], [1.15, 16.11, 20.9], [0.0, 10.86, 21.1], [0.0, 14.54, 23.23], [3.01, 9.18, 23.23], [4.14, 12.08, 23.23], [1.89, 12.08, 23.23], [0.0, 10.86, 25.35], [4.87, 8.05, 25.55], [1.15, 8.05, 25.55], [3.01, 13.53, 25.74], [3.01, 9.51, 27.69], [4.87, 12.08, 27.88], [1.15, 12.08, 27.88], [6.02, 14.87, 28.01], [6.0, 10.49, 30.15], [2.98, 13.29, 30.1], [4.15, 8.02, 30.08], [1.86, 8.04, 30.12], [0.08, 14.97, 32.42], [4.1, 12.27, 32.74], [0.28, 12.02, 32.8], [3.11, 9.44, 32.5], [2.1, 6.83, 46.9], [2.1, 8.62, 45.13], [0.59, 7.73, 45.14], [2.1, 6.83, 43.42], [2.1, 8.62, 41.66], [0.59, 7.73, 41.66], [2.1, 6.83, 39.9], [2.1, 8.62, 38.16], [0.59, 7.72, 38.16], [2.1, 6.82, 36.42], [2.08, 8.6, 34.77], [0.59, 7.74, 34.79], [3.61, 9.52, 46.9], [3.61, 11.3, 45.13], [2.1, 10.41, 45.14], [3.61, 9.52, 43.42], [3.61, 11.3, 41.66], [2.1, 10.41, 41.66], [3.61, 9.52, 39.9], [3.6, 11.31, 38.14], [2.1, 10.42, 38.17], [3.6, 9.51, 36.42], [3.63, 11.29, 34.59], [2.1, 10.39, 34.79], [5.11, 6.83, 46.9], [5.11, 8.62, 45.13], [3.61, 7.73, 45.14], [5.11, 6.83, 43.42], [5.11, 8.62, 41.66], [3.61, 7.73, 41.66], [5.11, 6.83, 39.9], [5.11, 8.62, 38.16], [3.61, 7.72, 38.16], [5.1, 6.83, 36.41], [5.11, 8.62, 34.67], [3.61, 7.71, 34.67], [0.59, 9.52, 46.9], [0.59, 11.3, 45.13], [5.11, 10.41, 45.14], [0.59, 9.52, 43.42], [0.59, 11.3, 41.66], [5.11, 10.41, 41.66], [0.59, 9.52, 39.9], [0.6, 11.31, 38.14], [5.11, 10.41, 38.17], [0.59, 9.52, 36.42], [0.59, 11.25, 34.61], [5.1, 10.36, 34.77], [2.1, 12.2, 46.9], [2.1, 13.99, 45.13], [0.59, 13.1, 45.14], [2.1, 12.2, 43.42], [2.1, 13.99, 41.66], [0.59, 13.1, 41.66], [2.1, 12.2, 39.9], [2.1, 13.98, 38.16], [0.6, 13.09, 38.14], [2.11, 12.21, 36.35], [2.12, 14.02, 34.67], [0.6, 13.12, 34.58], [3.61, 14.89, 46.9], [3.61, 0.56, 45.13], [2.1, 15.78, 45.14], [3.61, 14.89, 43.42], [3.61, 0.56, 41.66], [2.1, 15.78, 41.66], [3.61, 14.89, 39.9], [3.61, 0.56, 38.17], [2.1, 15.78, 38.16], [3.61, 14.88, 36.42], [3.62, 0.55, 34.8], [2.11, 15.78, 34.66], [5.11, 12.2, 46.9], [5.11, 13.99, 45.13], [3.61, 13.1, 45.14], [5.11, 12.2, 43.42], [5.11, 13.99, 41.66], [3.61, 13.1, 41.66], [5.11, 12.2, 39.9], [5.12, 13.99, 38.16], [3.61, 13.09, 38.14], [5.12, 12.2, 36.38], [5.13, 14.03, 34.82], [3.65, 13.14, 34.56], [0.59, 14.89, 46.9], [0.59, 0.56, 45.13], [5.11, 15.78, 45.14], [0.59, 14.89, 43.42], [0.59, 0.56, 41.66], [5.11, 15.78, 41.66], [0.59, 14.89, 39.9], [0.6, 0.56, 38.16], [5.12, 15.78, 38.16], [0.61, 14.89, 36.42], [0.6, 0.57, 34.68], [5.11, 15.8, 34.76], [2.1, 1.46, 46.9], [2.1, 3.25, 45.13], [0.59, 2.36, 45.14], [2.1, 1.46, 43.42], [2.1, 3.25, 41.66], [0.59, 2.36, 41.66], [2.1, 1.46, 39.9], [2.1, 3.25, 38.14], [0.6, 2.36, 38.17], [2.1, 1.46, 36.43], [2.08, 3.22, 34.58], [0.6, 2.3, 34.77], [3.61, 4.15, 46.9], [3.61, 5.93, 45.13], [2.1, 5.04, 45.14], [3.61, 4.15, 43.42], [3.61, 5.93, 41.66], [2.1, 5.04, 41.66], [3.61, 4.15, 39.9], [3.61, 5.93, 38.16], [2.1, 5.04, 38.14], [3.6, 4.16, 36.35], [3.59, 5.96, 34.65], [2.06, 5.08, 34.55], [5.11, 1.46, 46.9], [5.11, 3.25, 45.13], [3.61, 2.36, 45.14], [5.11, 1.46, 43.42], [5.11, 3.25, 41.66], [3.61, 2.36, 41.66], [5.11, 1.46, 39.9], [5.11, 3.25, 38.14], [3.61, 2.36, 38.17], [5.12, 1.47, 36.43], [5.12, 3.2, 34.61], [3.6, 2.34, 34.82], [0.59, 4.15, 46.9], [0.59, 5.93, 45.13], [5.11, 5.04, 45.14], [0.59, 4.15, 43.42], [0.59, 5.93, 41.66], [5.11, 5.04, 41.66], [0.59, 4.15, 39.9], [0.59, 5.93, 38.16], [5.11, 5.04, 38.14], [0.59, 4.14, 36.38], [0.58, 5.97, 34.83], [5.12, 5.06, 34.56]], "relaxed_positions_A": [[3.01, 5.83, 6.86], [4.91, 8.03, 7.06], [1.12, 8.03, 7.06], [0.0, 2.64, 7.15], [6.02, 6.46, 9.33], [3.01, 1.12, 9.26], [4.15, 4.02, 9.18], [1.88, 4.03, 9.18], [0.0, 2.8, 11.4], [4.87, 0.0, 11.6], [1.15, 0.0, 11.6], [3.01, 5.48, 11.79], [3.01, 1.45, 13.73], [4.87, 4.03, 13.92], [1.15, 4.03, 13.92], [0.0, 6.83, 14.12], [0.0, 2.45, 16.25], [3.01, 5.15, 16.25], [4.14, 8.05, 16.25], [1.89, 8.05, 16.25], [0.0, 6.83, 18.37], [4.87, 4.03, 18.57], [1.15, 4.03, 18.57], [3.01, 1.45, 18.76], [3.01, 5.48, 20.71], [4.87, 8.05, 20.9], [1.15, 8.05, 20.9], [0.0, 2.8, 21.1], [0.0, 6.48, 23.23], [3.01, 1.12, 23.23], [4.14, 4.03, 23.23], [1.89, 4.03, 23.23], [0.0, 2.8, 25.35], [4.87, 0.0, 25.55], [1.15, 0.0, 25.55], [3.01, 5.48, 25.74], [3.01, 1.45, 27.69], [4.87, 4.03, 27.88], [1.15, 4.03, 27.88], [0.02, 6.81, 28.04], [0.02, 2.43, 30.18], [3.06, 5.19, 30.23], [4.14, 16.1, 30.12], [1.87, 16.06, 30.08], [5.96, 6.85, 32.4], [5.39, 3.91, 32.78], [1.59, 4.13, 32.72], [2.86, 1.42, 32.46], [3.01, 13.89, 6.86], [4.91, 16.09, 7.06], [1.12, 16.08, 7.06], [0.0, 10.7, 7.15], [6.02, 14.52, 9.33], [3.01, 9.17, 9.26], [4.15, 12.08, 9.18], [1.88, 12.08, 9.18], [0.0, 10.86, 11.4], [4.87, 8.05, 11.6], [1.15, 8.05, 11.6], [3.01, 13.53, 11.79], [3.01, 9.51, 13.73], [4.87, 12.08, 13.92], [1.15, 12.08, 13.92], [0.0, 14.88, 14.12], [0.0, 10.51, 16.25], [3.01, 13.21, 16.25], [4.14, 16.11, 16.25], [1.89, 16.11, 16.25], [0.0, 14.88, 18.37], [4.87, 12.08, 18.57], [1.15, 12.08, 18.57], [3.01, 9.51, 18.76], [3.01, 13.53, 20.71], [4.87, 16.11, 20.9], [1.15, 16.11, 20.9], [0.0, 10.86, 21.1], [0.0, 14.54, 23.23], [3.01, 9.18, 23.23], [4.14, 12.08, 23.23], [1.89, 12.08, 23.23], [0.0, 10.86, 25.35], [4.87, 8.05, 25.55], [1.15, 8.05, 25.55], [3.01, 13.53, 25.74], [3.01, 9.51, 27.69], [4.87, 12.08, 27.88], [1.15, 12.08, 27.88], [6.01, 14.87, 28.04], [6.03, 10.45, 30.15], [2.98, 13.27, 30.14], [4.16, 7.99, 30.07], [1.9, 8.04, 30.14], [0.09, 14.91, 32.43], [4.09, 12.29, 32.78], [0.26, 11.92, 32.8], [3.22, 9.46, 32.51], [2.09, 6.85, 46.95], [2.09, 8.64, 45.19], [0.59, 7.74, 45.19], [2.09, 6.85, 43.47], [2.1, 8.64, 41.71], [0.59, 7.74, 41.71], [2.1, 6.85, 39.95], [2.09, 8.64, 38.2], [0.59, 7.74, 38.19], [2.09, 6.84, 36.44], [2.08, 8.63, 34.78], [0.58, 7.76, 34.81], [3.6, 9.53, 46.95], [3.6, 11.32, 45.19], [2.09, 10.43, 45.19], [3.6, 9.53, 43.47], [3.6, 11.32, 41.71], [2.1, 10.43, 41.71], [3.6, 9.53, 39.95], [3.6, 11.32, 38.18], [2.09, 10.43, 38.21], [3.6, 9.53, 36.44], [3.62, 11.31, 34.62], [2.09, 10.4, 34.79], [5.11, 6.85, 46.95], [5.11, 8.64, 45.19], [3.6, 7.74, 45.19], [5.11, 6.85, 43.47], [5.11, 8.64, 41.71], [3.6, 7.74, 41.71], [5.11, 6.85, 39.95], [5.11, 8.64, 38.2], [3.6, 7.74, 38.2], [5.1, 6.85, 36.44], [5.11, 8.63, 34.71], [3.6, 7.73, 34.71], [0.59, 9.53, 46.95], [0.59, 11.32, 45.19], [5.11, 10.43, 45.19], [0.59, 9.53, 43.47], [0.59, 11.32, 41.71], [5.11, 10.43, 41.71], [0.59, 9.53, 39.95], [0.59, 11.32, 38.18], [5.11, 10.43, 38.21], [0.59, 9.54, 36.45], [0.58, 11.28, 34.66], [5.11, 10.38, 34.79], [2.09, 12.22, 46.95], [2.09, 14.01, 45.19], [0.59, 13.11, 45.19], [2.09, 12.22, 43.47], [2.1, 14.01, 41.71], [0.59, 13.11, 41.71], [2.1, 12.22, 39.95], [2.1, 14.0, 38.21], [0.59, 13.11, 38.18], [2.1, 12.22, 36.39], [2.1, 14.03, 34.69], [0.59, 13.12, 34.63], [3.6, 14.9, 46.95], [3.6, 0.58, 45.19], [2.09, 15.8, 45.19], [3.6, 14.9, 43.47], [3.6, 0.58, 41.71], [2.1, 15.8, 41.71], [3.6, 14.9, 39.95], [3.6, 0.59, 38.2], [2.1, 15.79, 38.2], [3.6, 14.89, 36.44], [3.62, 0.56, 34.81], [2.1, 15.78, 34.7], [5.11, 12.22, 46.95], [5.11, 14.01, 45.19], [3.6, 13.11, 45.19], [5.11, 12.22, 43.47], [5.11, 14.01, 41.71], [3.6, 13.11, 41.71], [5.11, 12.22, 39.95], [5.11, 14.01, 38.21], [3.6, 13.11, 38.18], [5.11, 12.22, 36.44], [5.12, 14.03, 34.83], [3.64, 13.15, 34.62], [0.59, 14.9, 46.95], [0.59, 0.58, 45.19], [5.11, 15.8, 45.19], [0.59, 14.9, 43.47], [0.59, 0.58, 41.71], [5.11, 15.8, 41.71], [0.59, 14.9, 39.95], [0.59, 0.58, 38.2], [5.11, 15.79, 38.19], [0.6, 14.91, 36.45], [0.59, 0.57, 34.71], [5.11, 15.81, 34.78], [2.09, 1.48, 46.95], [2.09, 3.27, 45.19], [0.59, 2.37, 45.19], [2.09, 1.48, 43.47], [2.1, 3.27, 41.71], [0.59, 2.37, 41.71], [2.1, 1.48, 39.95], [2.1, 3.27, 38.18], [0.59, 2.38, 38.21], [2.1, 1.47, 36.44], [2.08, 3.25, 34.6], [0.59, 2.32, 34.78], [3.6, 4.16, 46.95], [3.6, 5.95, 45.19], [2.09, 5.06, 45.19], [3.6, 4.16, 43.47], [3.6, 5.95, 41.71], [2.1, 5.06, 41.71], [3.6, 4.16, 39.95], [3.6, 5.95, 38.2], [2.09, 5.06, 38.18], [3.6, 4.17, 36.38], [3.59, 5.98, 34.67], [2.05, 5.09, 34.59], [5.11, 1.48, 46.95], [5.11, 3.27, 45.19], [3.6, 2.37, 45.19], [5.11, 1.48, 43.47], [5.11, 3.27, 41.71], [3.6, 2.37, 41.71], [5.11, 1.48, 39.95], [5.11, 3.27, 38.18], [3.6, 2.38, 38.21], [5.11, 1.49, 36.45], [5.11, 3.22, 34.64], [3.6, 2.35, 34.82], [0.59, 4.16, 46.95], [0.59, 5.95, 45.19], [5.11, 5.06, 45.19], [0.59, 4.16, 43.47], [0.59, 5.95, 41.71], [5.11, 5.06, 41.71], [0.59, 4.16, 39.95], [0.59, 5.95, 38.21], [5.11, 5.06, 38.18], [0.59, 4.16, 36.43], [0.57, 5.97, 34.84], [5.11, 5.07, 34.61]], "largest_force_eV_per_A": 0.05}, "notes_on_the_results": {"warnings": ["Alone, the slab of SrP has states deep in its gap, as a face that isn't fully reconstructed does. Its bare levels, the dipole and the work may therefore be far from a real surface's, and so may the line-up where the crystals hardly bond."]}, "run_times": ["structure search with the learned potential PET-MAD and D3 (240 atoms): 268 s on 16 vCPUs (Intel Xeon).", "r²SCAN+rVV10 potentials and edges of a bulk crystal in our DFT code (12 atoms): 7 s on 16 vCPUs (AMD EPYC).", "HSE06 band edges of a bulk crystal in our DFT code (12 atoms): 15 s on 16 vCPUs (AMD EPYC).", "r²SCAN+rVV10 relaxation of a slab in our DFT code, 5 runs (96 to 240 atoms): 238 to 4,073 s each on 16 vCPUs (Intel Xeon).", "r²SCAN+rVV10 single point of a slab in our DFT code, 2 runs (240 atoms): 311 to 539 s each on 60 vCPUs (AMD EPYC, Intel Xeon).", "r²SCAN+rVV10 single point of a slab in our DFT code, 3 runs (96 to 144 atoms): 166 to 301 s each on 16 vCPUs (Intel Xeon)."]}